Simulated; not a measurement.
{"formula": "Y3Bi5O12", "space_group": "I-43m", "property": "effective masses", "method": {"name": "r²SCAN without spin–orbit coupling or phonons, as the bare bands' conductivity masses, averaged over each edge's carriers at 300 K", "program": "The DFT code and BoltzTraP2 26.3.1", "known_error": "We have no test on bands as narrow as its holes', whose masses depend strongly on the functional, and whose real carriers often hop as small polarons, while in our tests the electrons' masses of 12 semiconductors were 8% off HSE06's."}, "notes": ["The distance to the next band is the least at one k-point, among the states within 0.1 eV of the edge.", "Spin–orbit coupling on its heavy atoms can change the masses markedly.", "Coordinates of k are in the reciprocal axes of the conventional cell.", "The remaining notes are on the crystal's structure and ground state.", "With spin–orbit coupling a gap in r²SCAN is usually too narrow, so it needn't be nearer the real one than the gap without."], "caution": "Some of these results are doubtful; see the notes after them.", "structure": {"cell": {"a": 10.988}, "sites": [["Y", "12d", 0.25, 0.5, 0], ["Bi", "8c", 0.2387, 0.2387, 0.2387], ["Bi", "12e", 0.282, 0, 0], ["O", "24g", 0.1052, 0.1052, 0.3976], ["O", "24g", 0.1379, 0.1379, 0.6541]], "relaxed_in": "r²SCAN", "starting_structure": "a guess, made by putting other elements into another crystal's structure, and relaxing or resizing it with learned potentials"}, "values": {"electron_mass_mₑ": 2.2, "electron_density_of_states_mass_mₑ": 6.8, "effective_density_of_conduction_states_at_300_K_per_cm3": 4.4e+20, "conduction_bottom_at": "near k = (0.25, 0.25, 0.25)", "distance_to_the_next_conduction_band_eV": 0.06, "hole_mass_mₑ": 3.8, "hole_density_of_states_mass_mₑ": 7.6, "effective_density_of_valence_states_at_300_K_per_cm3": 5.2e+20, "valence_top_at": "Γ", "distance_to_the_next_valence_band_eV": 0.0}, "ground_state": {"method": "r²SCAN", "program": "dft", "energy_above_hull_meV_per_atom": 0, "magnetic_order": "none"}, "notes_on_the_results": {"notes": ["Three bands meet at the valence top.", "HSE06 puts the valence top near k = (0.24, 0.22, 0.22), so the holes' masses may differ from these.", "With spin–orbit coupling the conduction bottom is at Γ, so the electrons' masses may differ from these.", "The remaining notes are on the crystal's structure and ground state.", "The ground state's band edges weren't searched for again with spin–orbit coupling, so its gap with that may be too wide.", "Without spin–orbit coupling, a wide gap in r²SCAN of an oxide of Bi is typically within about 10% of the measured edge of absorption."]}, "run_times": {"this_property": ["r²SCAN single point with band energies, 5 runs (40 atoms, 3×3×3 k-mesh): from 21 s (bands at 10 k-points) to 4.4 min (bands at 320 k-points) on 16 vCPUs (AMD EPYC), summing to 12 min.", "r²SCAN single point with band energies (40 atoms, 3×3×3 k-mesh, bands at 1 k-point): 22 s on 4 vCPUs (AMD EPYC).", "BoltzTraP2, band interpolation and Boltzmann transport (40 atoms, 13 bands, 197 irreducible k-points): 6 s on 4 vCPUs (Intel Xeon).", "Together these used 3.3 vCPU-hours."]}}